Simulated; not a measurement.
{"title": "Be dissolved in Ti₃SiC₂", "series": ["Be in conducting carbides, between the sites", "Be in conducting carbides, on a metal's site", "Be in conducting carbides, on a non-metal's site", "Guests in Ti₃SiC₂, between the sites", "Guests in Ti₃SiC₂, on the C site", "Guests in Ti₃SiC₂, on the Si site", "Guests in Ti₃SiC₂, on the Ti site"], "method": "Plane-wave PAW DFT in our DFT code, in a neutral periodic cell of the ideal crystal, of fixed size, at 0 K, with no zero-point energy or spin–orbit coupling. The learned potential PET-OMat-S 1.0 proposed starting structures, and gives none of the values. r²SCAN relaxed them with quicker settings: a 2×2×2 k-mesh, a smearing of 0.2 eV, coarser grids, larger cores for a host's late metals, and plane waves that fade out around 390 eV. r²SCAN's energies are single points at those structures, on a 6×6×4 mesh (interpolated from a coarser one) with that cutoff at 390 eV and a search for lower electronic and magnetic states, and are extrapolated from a smearing of 0.1 eV to none. PBEsol, RPBE and optB86b-vdW gave single points on the coarse mesh, with spin only where r²SCAN has moments and with those structures stretched to each one's own lattice, and take r²SCAN's correction for the mesh.", "definitions": "A solution energy is that of putting one guest atom in the crystal, and is positive where that costs energy. The guest comes from hexagonal close-packed Be. A removed host atom joins its own pure element (hexagonal close-packed Ti; diamond-cubic Si; diamond), so energies for different sites aren't for one equilibrium. A relaxation volume is by how much the defect would swell the crystal at a fixed shape (which the bulk modulus also assumes), from the cell's pressure. The strain energy is roughly what that swelling would take off the solution energy, and hasn't been taken off.", "known_errors": "These solution energies haven't been checked against measurements. In tests, a final mesh 1.6 times as dense moved 9 solution energies by 0.03 eV on average (0.9% of their size, and 0.06 eV at most). Cells of twice the size moved 15 solution energies by 0.05 eV on average (1.4% of their size, and 0.19 eV at most). VASP in our DFT code's place moved 9 solution energies by 0.01 eV on average (0.3% of their size, and 0.03 eV at most).", "host": {"name": "Ti₃SiC₂", "structure": "layered MAX phase", "space_group": "P6_3/mmc (194)", "r²SCAN lattice constants, Å": [3.067, 3.067, 17.681], "r²SCAN bulk modulus, GPa": 193, "supercell": "192 sites, at least 12.27 Å from their images", "formation energy, eV per atom": {"r²SCAN": -0.97, "PBEsol": -0.93, "RPBE": -0.86, "optB86b-vdW": -0.93}, "r²SCAN mean Bader charges, e": {"Ti": 1.62, "Si": -1.04, "C": -1.92}}, "sites": {"on the Ti site": {"solution energy, eV": {"against pure Ti": {"r²SCAN": 3.03, "PBEsol": 3.04, "RPBE": 2.78, "optB86b-vdW": 2.9}}, "agreement": "r²SCAN, PBEsol, RPBE and optB86b-vdW put it from 2.78 to 3.04 eV, a spread of 9% of r²SCAN's value.", "in r²SCAN": {"guest's nearest atoms' distances, Å": {"C": [1.85, 1.85, 1.85]}, "guest's Bader charge, e": 1.66, "guest's Bader volume, Å³": 2.1, "guest's moment, μB": 0.0, "relaxation volume, Å³": -2.0, "those distances in the perfect crystal, Å": {"C": [2.09, 2.09, 2.09], "Si": [2.7, 2.7, 2.7]}, "guest's distance from the site, Å": 0.54, "largest move of a host atom, Å": 0.13, "strain energy of the fixed cell, eV": 0.0, "atoms around the guest (x y z from it, Å)": "C -1.52 0.88 0.59; C 0.00 -1.76 0.58; C 1.52 0.88 0.58; Ti -1.53 -0.88 1.86; Ti 0.00 1.76 1.86; Ti 1.53 -0.88 1.87; Si 0.00 1.64 -2.56; Si -1.43 -0.82 -2.56; Ti -3.02 0.00 -0.53; Ti -1.51 2.61 -0.53; Ti -1.51 -2.62 -0.53; Ti 1.52 2.61 -0.53; Si 1.46 -0.84 -2.57; Ti 1.51 -2.62 -0.53; Ti 3.03 0.00 -0.53; C 0.00 0.00 3.15", "each Wyckoff site's energy over the lowest, with the quicker settings, eV": [["2a", 1.88], ["4f", 0.0]]}}, "on the Si site": {"solution energy, eV": {"against pure Si": {"r²SCAN": 1.15, "PBEsol": 1.49, "RPBE": 1.15, "optB86b-vdW": 1.3}}, "agreement": "r²SCAN, PBEsol, RPBE and optB86b-vdW put it from 1.15 to 1.49 eV, a spread of 30% of r²SCAN's value.", "in r²SCAN": {"guest's nearest atoms' distances, Å": {"Ti": [2.71, 2.71, 2.71, 2.71, 2.71, 2.71], "Si": [2.91, 2.91, 2.91, 2.91, 2.91, 2.92]}, "guest's Bader charge, e": -0.3, "guest's Bader volume, Å³": 12.9, "guest's moment, μB": 0.0, "relaxation volume, Å³": -0.1, "those distances in the perfect crystal, Å": {"Ti": [2.7, 2.7, 2.7, 2.7, 2.7, 2.7], "Si": [3.07, 3.07, 3.07, 3.07, 3.07, 3.07]}, "guest's distance from the site, Å": 0.0, "largest move of a host atom, Å": 0.16, "strain energy of the fixed cell, eV": 0.0, "atoms around the guest (x y z from it, Å)": "Ti -1.51 0.87 -2.07; Ti -1.51 0.87 2.07; Ti 0.00 -1.75 -2.07; Ti 1.52 0.87 2.07; Ti 0.00 -1.75 2.07; Ti 1.52 0.87 -2.07; Si 1.46 2.52 0.00; Si -1.45 -2.52 0.00; Si 1.46 -2.52 0.00; Si -2.91 0.01 0.00; Si 2.91 -0.01 0.00; Si -1.47 2.52 0.00"}}, "on the C site": {"solution energy, eV": {"against pure C": {"r²SCAN": 3.85, "PBEsol": 3.66, "RPBE": 3.45, "optB86b-vdW": 3.64}}, "agreement": "r²SCAN, PBEsol, RPBE and optB86b-vdW put it from 3.45 to 3.85 eV, a spread of 10% of r²SCAN's value.", "in r²SCAN": {"guest's nearest atoms' distances, Å": {"Ti": [2.21, 2.21, 2.21, 2.3, 2.3, 2.3]}, "guest's Bader charge, e": -0.61, "guest's Bader volume, Å³": 10.8, "guest's moment, μB": 0.0, "relaxation volume, Å³": 6.7, "those distances in the perfect crystal, Å": {"Ti": [2.09, 2.09, 2.09, 2.19, 2.19, 2.19]}, "guest's distance from the site, Å": 0.06, "largest move of a host atom, Å": 0.15, "strain energy of the fixed cell, eV": 0.01, "atoms around the guest (x y z from it, Å)": "Ti -1.63 -0.95 -1.14; Ti 1.64 -0.94 -1.14; Ti 0.00 1.89 -1.14; Ti -1.59 0.92 1.37; Ti 0.00 -1.84 1.37; Ti 1.60 0.92 1.37; C -3.08 -0.01 0.05; C -1.54 2.67 0.05; C 1.54 2.67 0.05; C -1.55 -2.67 0.05; C 3.08 0.00 0.05; C 1.55 -2.67 0.05; C -1.54 -0.89 2.62; C 0.00 1.78 2.62; C 1.54 -0.89 2.62"}}, "added, as an interstitial": {"solution energy, eV": {"r²SCAN": 0.37, "PBEsol": 0.39, "RPBE": 0.4, "optB86b-vdW": 0.43}, "agreement": "r²SCAN, PBEsol, RPBE and optB86b-vdW put it from 0.37 to 0.43 eV, a spread of 16% of r²SCAN's value.", "in r²SCAN": {"form": "The guest lies off the sites, 1.77 Å from the nearest.", "guest's nearest atoms' distances, Å": {"Si": [2.12, 2.12, 2.13], "Ti": [2.64, 2.64, 2.64, 2.64, 2.64, 2.64]}, "guest's Bader charge, e": 1.1, "guest's Bader volume, Å³": 3.9, "guest's moment, μB": 0.0, "relaxation volume, Å³": 4.1, "atoms around the guest (x y z from it, Å)": "Si 1.83 1.06 0.00; Si 0.00 -2.12 0.00; Si -1.84 1.06 0.00; Ti 1.52 -0.88 1.97; Ti 1.52 -0.88 -1.97; Ti 0.00 1.76 1.97; Ti -1.53 -0.88 1.97; Ti -1.53 -0.88 -1.97; Ti 0.00 1.76 -1.97; C 0.00 0.00 -3.12; C 0.00 0.00 3.12", "strain energy of the fixed cell, eV": 0.0}}}, "run_times": ["r²SCAN relaxation of the perfect supercell, in our DFT code (192 atoms): 189 s on 16 vCPUs (AMD EPYC).", "r²SCAN single points at the full cutoff, on the fine mesh with a search for lower electronic states, and on the coarse mesh, in our DFT code (192 atoms): 1,131 s on 32 vCPUs (AMD EPYC).", "single points in PBEsol, RPBE, optB86b-vdW, in our DFT code (192 atoms): 349 s on 8 vCPUs (AMD EPYC).", "relaxations of a reference crystal or molecule in each functional, in our DFT code, 10 runs (2 to 12 atoms): 4 to 38 s each on 8 vCPUs (AMD EPYC).", "a search for single sites' forms with the learned potential PET-OMat-S 1.0, which only proposes structures, 3 runs (192 atoms): 73 to 219 s each on 4 vCPUs (AMD EPYC).", "r²SCAN relaxations of one site, in our DFT code, 3 runs (192 atoms): 242 to 805 s each on 8 vCPUs (AMD EPYC 9755).", "r²SCAN single points at the full cutoff, on the fine mesh with a search for lower electronic states, and on the coarse mesh, in our DFT code, 6 runs (192 to 193 atoms): 51 to 62 s each on one H100.", "single points in PBEsol, RPBE, optB86b-vdW, in our DFT code, 4 runs (192 to 193 atoms): 14 to 28 s each on one H100.", "a search for forms and paths with the learned potential PET-OMat-S 1.0, which only proposes structures (193 atoms): 1,554 s on 8 vCPUs (AMD EPYC).", "a stretch of the search for the lowest path, which is many r²SCAN relaxations and elastic bands, in our DFT code (193 atoms): 196 s on one H100."]}